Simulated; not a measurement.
{"formula": "Mn2WSe4", "space_group": "P1", "property": "magnetic ground state among collinear orders", "method": {"name": "r²SCAN", "program": "dft", "known_error": "On metals of V to Ni other than oxides and halides in our tests, it told rightly whether a magnet has a net moment or is an antiferromagnet in 82 of 96, made strong magnets' net moments 14% too large on average, and gave moments to 13 of 22 that have no magnetic order. Its competing phases and elements may have used any of our builds. Put on one zero, their energies agreed within 0.13 meV per atom in nine of ten, but about one magnetic run in fifty ended in another state."}, "notes": ["The moments are spins alone, and a site's is that within a sphere whose radius is about 0.4 of its atom's shortest bond.", "A label such as W1 counts that element's sites, in the structure's order.", "The values with spin–orbit coupling rest on a further run, with no atom moved and the spins started along c. All the others leave it out.", "Plain r²SCAN's moments in the antiferromagnetic metals that we tested were about right where the measured ones are large, but 1 to 2 μB too high where those are about 2 μB or less. Plain r²SCAN also gives moments, small or large, to many metals that have no magnetic order.", "Without a U, r²SCAN can turn an insulating sulfide or selenide with moments into a metal, as r²SCAN did GaV₄S₈ in our tests, though most such metals had no gap in HSE06 either."], "caution": "Some of these results are doubtful; see the notes after them.", "values": {"magnetic_order": "antiferromagnetic", "kind_of_order_is_decided_in_this_method": true, "net_moment_μB_per_formula_unit": 0.0, "site_moments_μB": {"W1": [0.06, -0.06], "W2": [0.6, -0.6], "Mn1": [3.31, -3.31], "Mn2": [3.01, -3.01], "Mn3": [3.59, -3.59], "Mn4": [3.21, -3.21], "Se1": [0.03, -0.03], "Se2": [0.07, -0.07], "Se3": [0.07, -0.07], "Se4": [0.09, -0.09], "Se6": [0.04, -0.04], "Se8": [0.04, -0.04]}, "with_spin_orbit": {"sizes_of_spin_moments_μB": {"Mn": {"from": 3.01, "to": 3.59}, "W": {"from": 0.06, "to": 0.58}}}, "without_it_on_the_same_k_points": {"sizes_of_spin_moments_μB": {"Mn": {"from": 3.01, "to": 3.59}, "W": {"from": 0.07, "to": 0.6}}}, "list_of_orders": [{"order": "the ground state's order (spins opposed in all of the Mn3–Mn4 pairs at 3.00 Å, none of the Mn1–Mn4 pairs at 3.07 Å, none of the Mn1–Mn2 pairs at 3.10 Å, none of the Mn2–Mn4 pairs at 3.30 Å, none of the Mn1–Mn4 pairs at 4.49 Å, all of the Mn3–Mn4 pairs at 4.71 Å and none of the Mn1–Mn2 pairs at 4.72 Å)", "energy_meV_per_magnetic_atom": -2.0}, {"order": "parallel spins on Mn1, Mn2, Mn3 and Mn4 with W1 and W2 opposed (0.6 μB on W)", "energy_meV_per_magnetic_atom": 0}, {"order": "spins opposed in all of the Mn3–Mn4 pairs at 3.00 Å, none of the Mn1–Mn4 pairs at 3.07 Å, all of the Mn1–Mn2 pairs at 3.10 Å, none of the Mn2–Mn4 pairs at 3.30 Å, none of the Mn1–Mn4 pairs at 4.49 Å, none of the Mn3–Mn4 pairs at 4.71 Å and none of the Mn1–Mn2 pairs at 4.72 Å", "energy_meV_per_magnetic_atom": 7.8}]}, "structure": {"cell": {"a": 6.635, "b": 6.752, "c": 6.89, "alpha": 93.03, "beta": 92.02, "gamma": 94.26}, "sites": [["W", "1a", 0, 0, 0], ["W", "1a", 0.3007, 0.8087, 0.8709], ["Mn", "1a", 0.1019, 0.4368, 0.8191], ["Mn", "1a", 0.1435, 0.6932, 0.204], ["Mn", "1a", 0.7529, 0.6444, 0.9686], ["Mn", "1a", 0.9484, 0.7898, 0.6232], ["Se", "1a", 0.1716, 0.0956, 0.6804], ["Se", "1a", 0.2639, 0.6111, 0.5491], ["Se", "1a", 0.3337, 0.0119, 0.1944], ["Se", "1a", 0.4065, 0.5049, 0.0445], ["Se", "1a", 0.6727, 0.9599, 0.7915], ["Se", "1a", 0.7755, 0.4639, 0.6478], ["Se", "1a", 0.8236, 0.8523, 0.2816], ["Se", "1a", 0.9323, 0.3676, 0.1273]], "relaxed_in": "r²SCAN", "starting_structure": "a guess, made by putting other elements into a known structure and scaling its cell"}, "ground_state": {"method": "r²SCAN", "program": "dft", "energy_above_hull_meV_per_atom": 258}, "notes_on_the_results": {"notes": ["By their coarse meshes of k-points, the list's energies can be several meV off.", "Spins are opposed in all of the Mn2–W2 pairs at 2.68 Å and in all of the Mn1–W2 pairs at 2.75 Å.", "This is the lowest state found from 37 collinear starts. The list's distances and energies, per magnetic atom, are from rougher runs with fewer k-points, on the structure relaxed from parallel spins. With the two compared states relaxed and with the full k-points, this state lies 17.1 meV per magnetic atom below the state whose large Mn spins are parallel. The list leaves out further states, from +8.9 up. The atoms that count as magnetic here are half of the W and all of the Mn.", "This order ends lower than in the list, after a relaxation that strains the crystal by up to 1.4% and shifts atoms by up to 0.10 Å."]}}